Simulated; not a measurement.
{"formula": "KRaBiO4", "space_group": "I4mm", "property": "orbital make-up of the electronic states", "method": {"name": "r²SCAN, with Löwdin's projections of the states", "program": "our DFT code", "known_error": "In our tests on 61 crystals, our DFT code and VASP agreed within 0.05 eV on a centre and 1 point on a share nine times in ten, but another choice of orbitals often changes a share by 10 to 60% of itself, and typically moves a centre by 0.1 eV, or by 0.3 for an early metal's d and 0.7 for a metal's p."}, "notes": ["Our DFT code projects the states on free atoms' orbitals, made orthogonal by Löwdin's method, and our own script averages over energy, so counts and shares are approximate.", "A shell's centre is the mean energy of the middle 80% of its filled states, over all its element's atoms, and its marks are the means around their 10% and 90% points. Its count includes its share of the bonds, so a formally empty shell has one too.", "What a shell has below the lowest energy that is counted, as in the 2s bands of N, O and F, is left out, so its count can be short.", "Energies are from the valence-band top, and states are counted down to −12 eV, or −17 for K 3p and Bi 6s. A shell may have gaps between its marks, so its centre is a mean and needn't be a level. Weight in a distant band can pull a mark far out, and the centre too.", "The shares of the highest filled and the lowest empty state are means over any states that are degenerate with them. Those within 0.3 eV can differ, since a flatter band nearby can outweigh that state.", "The rest of the states lies in shells that aren't named, such as most elements' outer s, or in no orbital, as between the atoms. Most metals' empty p shells aren't projected on, so their neighbours' counts and shares take in part of that weight.", "The empty d shell of Ra is projected on for the shares, and not for the counts.", "The d shell of Ra is wide enough to take in part of the neighbours' states, so its weight in the filled states can be too high.", "These states are calculated without spin–orbit coupling, which would split Bi 6p.", "The remaining notes are on the crystal's structure and ground state.", "Nearly all the compounds of Ra from which the hull is built are copies of like elements' compounds, so a missing competing phase is likelier than usual.", "The gap in r²SCAN is typically 20 to 30% too narrow, by our tests."], "structure": {"cell": {"a": 4.279, "c": 13.565}, "sites": [["K", "2a", 0, 0, 0], ["Ra", "2a", 0, 0, 0.2964], ["Bi", "2a", 0, 0, 0.6401], ["O", "2a", 0, 0, 0.4912], ["O", "2a", 0, 0, 0.7934], ["O", "4b", 0, 0.5, 0.1506]], "relaxed_in": "r²SCAN", "starting_structure": "a guess, made by putting other elements into another crystal's structure, with its cell estimated from like compounds, by learned potentials and a fit to DFT's volumes"}, "values": {"filled_shells": {"K 3p": {"electrons_per_atom": 6.0, "centre_eV": -11.81, "lower_mark_eV": -11.9, "upper_mark_eV": -11.8}, "Bi 6s": {"electrons_per_atom": 1.0, "centre_eV": -8.38, "lower_mark_eV": -10.3, "upper_mark_eV": -5.7}, "Bi 6p": {"electrons_per_atom": 1.1, "centre_eV": -3.48, "lower_mark_eV": -6.2, "upper_mark_eV": -1.8}, "O 2p": {"electrons_per_atom": 5.1, "centre_eV": -1.27, "lower_mark_eV": -4.3, "upper_mark_eV": -0.3}}, "shares_within_0.3_eV_of_the_valence_band_top_percent": {"O 2p": 96, "Ra 6d": 1, "the rest": 3}, "shares_within_0.3_eV_of_the_conduction_band_bottom_percent": {"O 2p": 62, "Bi 6s": 19, "Ra 6d": 2, "the rest": 18}, "shares_of_the_highest_filled_state_percent": {"O 2p": 96, "Ra 6d": 1, "the rest": 3}, "shares_of_the_lowest_empty_state_percent": {"O 2p": 59, "Bi 6s": 15, "Ra 6d": 1, "the rest": 25}}, "ground_state": {"method": "r²SCAN", "program": "our DFT code", "energy_above_hull_meV_per_atom": 0, "magnetic_order": "none"}, "notes_on_the_results": {"notes": ["The highest energy at which K 3p holds most of the states is −11.72 eV, and the next band begins 1.65 eV above that."]}, "run_times": {"this_property": ["Our DFT code, r²SCAN single point with density of states, 2 runs (7 atoms, 6×6×6 k-mesh, 14×14×14 k-mesh for the density of states): 19 to 26 s each on 16 vCPUs (Intel Xeon).", "Of these, the runs added for the analysis of the shells (methods run: r²SCAN) used 5.1 vCPU-minutes.", "Of these, the runs added for the analysis of the band edges (methods run: r²SCAN) used 6.9 vCPU-minutes.", "A calculation may also rest on runs that weren't added for it."]}}